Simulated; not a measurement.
{"series": "Adsorption of single atoms on chlorinated rutile TiO₂(110), with 2.6 terminal Cl and 2.6 bridging Cl per nm²", "what_changes": "the element", "about": "These values are gathered from the members' own records, and the series may have further members that aren't given here. A pair of members is compared in the methods that have both. The methods disagree on it if two put it in opposite orders, each by more than any stated margin, and it's otherwise too close to tell if one is within that margin. Signs are counted likewise. A percentage is null where the mean size is within the margin. Agreement between methods doesn't show that they're right.", "quantities": [{"quantity": "adsorption energy, in eV", "methods_and_checks": ["Plane-wave PAW DFT, with one adsorbate in a periodic slab's cell. A learned potential proposed the poses, r²SCAN+rVV10 relaxed the best, and the other functionals took its lowest structure, which they relaxed again on metals and left as it was elsewhere, so another form may be lower in them. Each value is for the lowest structure found in which the adsorbate stays whole, counted from the clean slab and the free adsorbate, and is negative for binding. A member that reacted in every start, or in effect in its lowest structure, is missing. Reactions weren't searched for and no barrier was calculated, so a member with no remark on a lower product may be only metastable too. Members can also differ in their cell, as each one's coverage shows, and unlike surfaces in their slab's thickness and in how fully they're ended."], "members": [{"member": "H", "note": "0.9 per nm²; H bonded to the surface's O at 0.98 Å; this state may have a partly filled band, so its energy may depend more than usual on the coverage; its class is unchecked against measurements; its own record has a doubt", "r²SCAN+rVV10": -2.81, "rev-vdW-DF2": -2.85, "RPBE-D3": -2.68, "HSE06-D3": -2.63}, {"member": "N", "note": "0.9 per nm²; N bonded to the surface's Ti at 1.87 Å, with 1 Ti–O bond of the slab opened, reaching below the outermost atoms; the search also met a lower product of a reaction, at -1.81 eV in r²SCAN+rVV10; its class is unchecked against measurements", "r²SCAN+rVV10": -1.39, "rev-vdW-DF2": -1.86, "RPBE-D3": -1.63, "HSE06-D3": -1.42, "ωB97M-V": -1.09}, {"member": "O", "note": "0.9 per nm²; O bonded to the surface's Ti at 1.79 Å, with 3 Ti–Cl bonds of the slab opened, reaching below the outermost atoms; its class is unchecked against measurements", "r²SCAN+rVV10": -3.02, "rev-vdW-DF2": -3.46, "RPBE-D3": -3.12, "HSE06-D3": -2.9, "ωB97M-V": -3.09}, {"member": "F", "note": "0.9 per nm²; F bonded to the surface's Ti at 1.95 Å, with 2 Ti–Cl bonds of the slab opened, reaching below the outermost atoms; its class is unchecked against measurements", "r²SCAN+rVV10": -3.36, "rev-vdW-DF2": -3.52, "RPBE-D3": -2.99, "HSE06-D3": -2.99, "ωB97M-V": -3.03}, {"member": "Cl", "note": "0.9 per nm²; Cl bonded to the surface's Ti at 2.39 Å, with 2 Ti–Cl bonds of the slab opened, reaching below the outermost atoms; its class is unchecked against measurements", "r²SCAN+rVV10": -1.34, "rev-vdW-DF2": -1.35, "RPBE-D3": -0.99, "HSE06-D3": -1.22, "ωB97M-V": -0.96}], "agreement": {"margin": 0.05, "all methods": {"on_each_member's_sign": {"agree": 5, "disagree": 0}, "on_each_pair's_order": {"agree": 8, "disagree": 1, "too_close_to_tell": 1}}, "rev-vdW-DF2 against r²SCAN+rVV10": {"on_each_member's_sign": {"agree": 5, "disagree": 0}, "on_each_pair's_order": {"agree": 9, "disagree": 0, "too_close_to_tell": 1}, "mean_difference": -0.224, "mean_absolute_difference_as_percent_of_the_mean_size": 9.4, "mean_absolute_difference_in_changes_between_members_as_percent_of_their_mean_size": 23.3}, "RPBE-D3 against r²SCAN+rVV10": {"on_each_member's_sign": {"agree": 5, "disagree": 0}, "on_each_pair's_order": {"agree": 8, "disagree": 1, "too_close_to_tell": 1}, "mean_difference": 0.102, "mean_absolute_difference_as_percent_of_the_mean_size": 10.0, "mean_absolute_difference_in_changes_between_members_as_percent_of_their_mean_size": 29.5}, "HSE06-D3 against r²SCAN+rVV10": {"on_each_member's_sign": {"agree": 5, "disagree": 0}, "on_each_pair's_order": {"agree": 9, "disagree": 0, "too_close_to_tell": 1}, "mean_difference": 0.152, "mean_absolute_difference_as_percent_of_the_mean_size": 6.9, "mean_absolute_difference_in_changes_between_members_as_percent_of_their_mean_size": 15.2}, "ωB97M-V against r²SCAN+rVV10": {"on_each_member's_sign": {"agree": 4, "disagree": 0}, "on_each_pair's_order": {"agree": 4, "disagree": 1, "too_close_to_tell": 1}, "mean_difference": 0.235, "mean_absolute_difference_as_percent_of_the_mean_size": 11.9, "mean_absolute_difference_in_changes_between_members_as_percent_of_their_mean_size": 17.9}}}]}